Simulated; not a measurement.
{"formula": "PdP2O7", "space_group": "P2_1/c", "property": "Bader charges", "method": {"name": "r²SCAN, with Bader's analysis of the density", "program": "our DFT code", "known_error": "In our tests on over 100 crystals, our DFT code's and VASP's mean charges of an element differed by 0.01 e in the median, and by about 0.3 e at most, in perchlorates, where our DFT code's match a calculation with all the electrons."}, "notes": ["Sites are numbered by element in the order of the structure's list, and are given only where an element's atoms differ by 0.05 e or more.", "A Bader charge is not an oxidation state: in a salt it's usually smaller, and in an alloy it also counts how the atoms share the space.", "Our own script averages the atoms' charges, and gives any maximum of the density on a bond between two like atoms of a non-metal or metalloid to those atoms.", "The remaining notes are on the crystal's structure and ground state.", "In our tests on compounds of Rh, Ir, Pd, Pt or Au with oxygen or a halogen, the gap in r²SCAN was typically 30 to 50% narrower than HSE06's, which may itself be too wide."], "values": {"mean_charges_e": {"Pd": 1.7, "P": 3.87, "O": -1.35}, "charges_of_unlike_sites_e": {"O1": -1.31, "O2": -1.31, "O3": -1.58, "O4": -1.32, "O5": -1.32, "O6": -1.3, "O7": -1.3}, "mean_basin_volumes_Å3": {"Pd": 10.7, "P": 2.9, "O": 14.6}}, "structure": {"cell": {"a": 7.101, "b": 7.869, "c": 9.391, "beta": 113.19}, "sites": [["Pd", "2a", 0, 0, 0], ["Pd", "2d", 0.5, 0, 0.5], ["P", "4e", 0.0676, 0.1782, 0.3199], ["P", "4e", 0.3453, 0.747, 0.2078], ["O", "4e", 0.0576, 0.1866, 0.1544], ["O", "4e", 0.1226, 0.1412, 0.8829], ["O", "4e", 0.1513, 0.6301, 0.1821], ["O", "4e", 0.199, 0.0352, 0.4207], ["O", "4e", 0.277, 0.5996, 0.6011], ["O", "4e", 0.4472, 0.7142, 0.8809], ["O", "4e", 0.5007, 0.6372, 0.1761]], "relaxed_in": "r²SCAN", "starting_structure": "a guess, made by putting other elements into another crystal's structure, and relaxing or resizing it with learned potentials"}, "ground_state": {"method": "r²SCAN", "program": "our DFT code", "energy_above_hull_meV_per_atom": 0, "magnetic_order": "none"}, "run_times": {"this_property": ["Our DFT code, r²SCAN single point with Bader charges (40 atoms, 80 k-points): 36 s on 16 vCPUs (AMD EPYC)."]}}